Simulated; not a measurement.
{"formula": "TaCu3Po2Se2", "space_group": "Cmm2", "property": "band gap", "method": {"name": "HSE06, without phonons or spin–orbit coupling, but for the values that name the coupling", "program": "dft", "known_error": "We have no test against measurement on compounds of Po or At, and in our tests on 56 of Tl, Pb or Bi, HSE06 without spin–orbit coupling missed the measured gap by 0.5 eV on average, and was usually too wide."}, "notes": ["The change that spin–orbit coupling makes to the gap is from HSE06 made self-consistent with it.", "In our tests on 16 gaps under 4 eV, HSE06 with the coupling was 0.2 eV narrower than measured on average, and it can be 1 eV narrower in an ionic crystal.", "Coordinates of k are in the reciprocal axes of the conventional cell.", "The remaining notes are on the crystal's structure and ground state.", "Nearly all the compounds of Po from which the hull is built are copies of like elements' compounds, so a missing competing phase is likelier than usual."], "structure": {"cell": {"a": 8.184, "b": 8.364, "c": 5.782}, "sites": [["Ta", "2a", 0, 0, 0], ["Cu", "2a", 0, 0, 0.4921], ["Cu", "4c", 0.25, 0.25, 0.0182], ["Po", "4d", 0.2756, 0, 0.7311], ["Se", "4e", 0, 0.2378, 0.2469]], "relaxed_in": "r²SCAN+rVV10", "starting_structure": "a guess, made by putting other elements into another crystal's structure, with its cell estimated from like compounds, by learned potentials and a fit to DFT's volumes"}, "values": {"band_gap_eV": 1.51, "gap_type": "indirect", "valence_top_at": "zone-boundary point k = (0, 1, 0.5)", "conduction_bottom_at": "zone-boundary point k = (0, 0, 0.5)", "least_direct_gap_eV": 2.01, "least_direct_gap_at": "zone-boundary point k = (0, 0, 0.5)", "band_gap_with_spin_orbit_eV": 1.2, "least_direct_gap_with_spin_orbit_eV": 1.9}, "ground_state": {"method": "r²SCAN+rVV10", "program": "dft", "energy_above_hull_meV_per_atom": 59, "band_gap_eV": 1.07, "band_gap_with_spin_orbit_eV": 0.82, "magnetic_order": "none"}, "run_times": {"this_property": ["HSE06 single point with band energies, 2 runs (8 atoms): 24 s (3×3×3 k-mesh, bands at 4 k-points) and 2.9 min (108 k-points, bands at 6 k-points) on 16 vCPUs (Intel Xeon).", "HSE06+SOC single point with band energies (8 atoms, 3×3×3 k-mesh, bands at 4 k-points): 6.0 min on 16 vCPUs (Intel Xeon).", "Together these used 2.5 vCPU-hours."]}}